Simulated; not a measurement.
{"formula": "Ba4Pd3ThO12", "space_group": "R-3m", "property": "orbital make-up of the electronic states", "method": {"name": "r²SCAN, with Löwdin's projections of the states", "program": "our DFT code", "known_error": "In our tests on 61 crystals, our DFT code and VASP agreed within 0.05 eV on a centre and 1 point on a share nine times in ten, but another choice of orbitals often changes a share by 10 to 60% of itself, and typically moves a centre by 0.1 eV, or by 0.3 for an early metal's d and 0.7 for a metal's p."}, "notes": ["Our DFT code projects the states on free atoms' orbitals, made orthogonal by Löwdin's method, and our own script averages over energy, so counts and shares are approximate.", "A shell's centre is the mean energy of the middle 80% of its filled states, over all its element's atoms, and its marks are the means around their 10% and 90% points. Its count includes its share of the bonds, so a formally empty shell has one too.", "What a shell has below the lowest energy that is counted, as in the 2s bands of N, O and F, is left out, so its count can be short.", "Energies are from the valence-band top, and states are counted down to −12 eV, or −17 for Ba 5p. A shell may have gaps between its marks, so its centre is a mean and needn't be a level. Weight in a distant band can pull a mark far out, and the centre too.", "The shares of the highest filled and the lowest empty state are means over any states that are degenerate with them. Those within 0.3 eV can differ, since a flatter band nearby can outweigh that state.", "In reality the 5f states of Th are much changed by spin–orbit coupling and by correlation, which are left out, so their figures are only a rough guide.", "The rest of the states lies in shells that aren't named, such as most elements' outer s, or in no orbital, as between the atoms. Most metals' empty p shells aren't projected on, so their neighbours' counts and shares take in part of that weight.", "The empty d shell of Ba is projected on for the shares, and not for the counts.", "The d shells of Ba and Th are wide enough to take in part of the neighbours' states, so their weight in the filled states can be too high.", "The f shell of Th is empty in the free atom, so its count is mixed in from other states, and its weight in the filled states depends much on the projection.", "These states are calculated without spin–orbit coupling, which would split Ba 5p, Th 5f and Th 6d.", "The remaining notes are on the crystal's structure and ground state.", "In our tests on compounds of Rh, Ir, Pd, Pt or Au with oxygen or a halogen, the gap in r²SCAN was typically 30 to 50% narrower than HSE06's, which may itself be too wide."], "values": {"filled_shells": {"Ba 5p": {"electrons_per_atom": 5.9, "centre_eV": -11.34, "lower_mark_eV": -11.6, "upper_mark_eV": -10.8}, "Pd 4d": {"electrons_per_atom": 7.9, "centre_eV": -3.67, "lower_mark_eV": -5.7, "upper_mark_eV": -0.4}, "Th 6d": {"electrons_per_atom": 1.7, "centre_eV": -2.99, "lower_mark_eV": -6.6, "upper_mark_eV": -1.2}, "Th 5f": {"electrons_per_atom": 0.8, "centre_eV": -1.89, "lower_mark_eV": -4.1, "upper_mark_eV": -0.6}, "O 2p": {"electrons_per_atom": 5.0, "centre_eV": -2.33, "lower_mark_eV": -5.1, "upper_mark_eV": -0.5}}, "shares_within_0.3_eV_of_the_valence_band_top_percent": {"O 2p": 60, "Pd 4d": 34, "Ba 5d": 3, "the rest": 3}, "shares_within_0.3_eV_of_the_conduction_band_bottom_percent": {"O 2p": 45, "Pd 4d": 41, "Ba 5d": 4, "Th 6d": 1, "Th 5f": 1, "the rest": 8}, "shares_of_the_highest_filled_state_percent": {"O 2p": 60, "Pd 4d": 34, "Ba 5d": 3, "the rest": 2}, "shares_of_the_lowest_empty_state_percent": {"O 2p": 45, "Pd 4d": 42, "Ba 5d": 7, "Th 6d": 2, "the rest": 4}}, "structure": {"cell": {"a": 5.87, "c": 30.585}, "sites": [["Ba", "6c", 0, 0, 0.2217], ["Ba", "6c", 0, 0, 0.3705], ["Pd", "3a", 0, 0, 0], ["Pd", "6c", 0, 0, 0.0861], ["Th", "3b", 0, 0, 0.5], ["O", "18h", 0.1525, 0.8475, 0.9579], ["O", "18h", 0.1592, 0.8408, 0.1221]], "relaxed_in": "r²SCAN", "starting_structure": "a guess, made by putting other elements into another crystal's structure, and relaxing or resizing it with learned potentials"}, "ground_state": {"method": "r²SCAN", "program": "our DFT code", "energy_above_hull_meV_per_atom": 4, "magnetic_order": "none"}, "notes_on_the_results": {"notes": ["The highest energy at which Ba 5p holds most of the states is −11.08 eV, and the next band begins 4.85 eV above that."]}, "run_times": {"this_property": ["Our DFT code, r²SCAN single point with density of states, 2 runs (20 atoms, 5×5×5 k-mesh, 11×11×11 k-mesh for the density of states): 29 to 63 s each on 16 vCPUs.", "Of these, the runs added for the analysis of the shells (methods run: r²SCAN) used 17 vCPU-minutes.", "Of these, the runs added for the analysis of the band edges (methods run: r²SCAN) used 7.7 vCPU-minutes.", "A calculation may also rest on runs that weren't added for it."]}}